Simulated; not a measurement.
{"formula": "Ca3SiN3F", "space_group": "C2/c", "property": "Bader charges", "method": {"name": "r²SCAN, with Bader's analysis of the density", "program": "our DFT code", "known_error": "In our tests on over 100 crystals, our DFT code's and VASP's mean charges of an element differed by 0.01 e in the median, and by about 0.3 e at most, in perchlorates, where our DFT code's match a calculation with all the electrons."}, "notes": ["Sites are numbered by element in the order of the structure's list, and are given only where an element's atoms differ by 0.05 e or more.", "A Bader charge is not an oxidation state: in a salt it's usually smaller, and in an alloy it also counts how the atoms share the space.", "Our own script averages the atoms' charges, and gives any maximum of the density on a bond between two like atoms of a non-metal or metalloid to those atoms.", "The remaining notes are on the crystal's structure and ground state.", "The gap in r²SCAN is typically 20 to 30% too narrow, by our tests."], "structure": {"cell": {"a": 5.193, "b": 10.361, "c": 16.271, "beta": 91.38}, "sites": [["Ca", "8f", 0.2343, 0.0131, 0.312], ["Ca", "8f", 0.2355, 0.311, 0.8725], ["Ca", "8f", 0.2433, 0.3954, 0.4757], ["Si", "8f", 0.2357, 0.305, 0.3107], ["N", "4e", 0, 0.23, 0.25], ["N", "4e", 0, 0.7963, 0.25], ["N", "8f", 0.1957, 0.4681, 0.3362], ["N", "8f", 0.2374, 0.293, 0.6023], ["F", "8f", 0.2342, 0.1055, 0.9735]], "relaxed_in": "r²SCAN", "starting_structure": "a guess, made by putting other elements into another crystal's structure, and relaxing or resizing it with learned potentials"}, "values": {"mean_charges_e": {"Ca": 1.5, "Si": 3.13, "N": -2.25, "F": -0.89}, "charges_of_unlike_sites_e": {"N1": -2.33, "N2": -2.35, "N3": -2.2, "N4": -2.2}, "mean_basin_volumes_Å3": {"Ca": 12.5, "Si": 3.2, "N": 17.6, "F": 15.8}}, "ground_state": {"method": "r²SCAN", "program": "our DFT code", "energy_above_hull_meV_per_atom": 0, "magnetic_order": "none"}, "run_times": {"this_property": ["Our DFT code, r²SCAN single point with Bader charges (32 atoms, 96 k-points): 21 s on 16 vCPUs (AMD EPYC)."]}}